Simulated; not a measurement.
{"material": "Pmmn Cu₃Ge(001) on Cc Cu₂SiSe₃(010)", "family": "metals on semiconductors and insulators", "design": {"substrate": "Cu2SiSe3", "film": "Cu3Ge", "fit": 1}, "method": "One abrupt interface between two stoichiometric slabs in vacuum, at 0 K, with the film strained to the substrate. Indices are on the axes of each space group's standard setting. Each crystal was relaxed beforehand in r²SCAN+rVV10 in VASP. The learned potential PET-MAD ranked its faces and endings, and with D3 chose the arrangement, and but for magnetic metals and some other magnets set the film's thinning and inner displacements and each slab's far face, which DFT holds as they are. r²SCAN+rVV10 in our DFT code (PAW, 480 eV, dipole correction) relaxed up to 6 Å on each side of the interface, and the same atoms of each slab alone, for up to three pairs of endings. The values are those of the pair with the highest work of separation less the cost of its two cuts, which is the potential's less what the bare slabs gain in DFT. Band edges are those of the unstrained bulk crystals in HSE06, plus any spin–orbit shift from r²SCAN in VASP, lined up by the atoms' potentials in each slab's middle, and followed to the interface along any field there.", "check_against_measurements": {"summary": "The barriers were compared with published measurements on 249 pairs, whatever face was measured and with a pair's two barriers related by its measured gap, and were 0.45 eV off for electrons and 0.53 for holes (root mean square), with the largest misses on wide gaps. Their differences between two substrates under one metal beat predicting none, though for electrons only narrowly without the gaps of over 5 eV, but those between two metals on one substrate didn't: they were 0.44 eV off against 0.38, though 70% of those measured at 0.2 eV or more had the right sign. The works were compared with those of 62 pairs, mostly from liquid drops on ceramics or glass and then raised by 28% (the median by which the solid metals' calculated surface energies exceed their liquids' measured surface tensions), and were 0.76 J/m² too high on average, most of all on nitrides, SiC and diamond, and their differences were worse than predicting none (1.04 against 0.54 J/m²). The dipole is unchecked. Where two metals' barriers were calculated to differ by 0.65 eV or more, the measured difference was typically a third of that, so a ranking of metals is the calculation's, and may not hold in real contacts. The 25 electron barriers that were calculated at 0.6 eV or less, with 1.5 eV or more for holes, were 0.5 eV too low on average. About a fifth of the library was added after this comparison: most of its magnets, ordered alloys and semimetals, every crystal of over 24 atoms, and those with Pr, Nd or a noble gas. Eleven electron barriers with those metals, seven of them Cr's, were then 0.77 eV off, or 0.43 without Cr on BN, which was 2.2 eV too low. Three more were stopped unfinished.", "properties": {"electron barrier": {"bar": "missed, with an error in a change of substrate of 0.63 eV, against a bar of 0.40 and 1.31 for predicting no change", "least_change_taken_as_resolved": "0.65 eV"}, "hole barrier": {"bar": "missed, with an error in a change of substrate of 0.80 eV, against a bar of 0.40 and 1.71 for predicting no change", "least_change_taken_as_resolved": "0.8 eV"}}, "failed": {"a barrier's change between two metals on one substrate": "an error of 0.44 eV, against a bar of 0.40 and 0.38 for predicting no change", "work of separation": "an error in a change of 1.04 J/m², against a bar of 0.45 and 0.54 for predicting no change"}}, "known_limit": "Against measurements of liquid metals on crystals with a gap, this method's works of separation did worse than predicting no change. They are those of ideal, clean faces, and can be many times the measured ones, above all on diamond, SiC and nitrides. Our DFT code often warns that a k-mesh, which is shifted off Γ, lacks the crystal's symmetry. For 107 bulk crystals with that warning, the HSE06 gaps were within 0.1 eV of VASP's. Its effect on the slabs is untested.", "warnings": ["Nothing tests how far the two crystals would react in time, or whether this interface could be grown. Other faces, endings or oxygen contents can give very different values."], "substrate": {"formula": "Cu2SiSe3", "space_group": "Cc", "lattice_lengths_A": [6.653, 11.686, 6.659], "face": "(010)", "cells_in_the_ending": 1, "outer_planes_before_relaxing": "CuSiSe₂, Cu₂Se₂ at 2.0 Å", "on_the_relaxed_bare_face": "each element's outermost atom lies at a depth of 0.0 Å for Se, 0.9 Å for Si and 1.0 Å for Cu", "hse06_gap_eV": 1.41, "r2scan_rvv10_gap_without_spin_orbit_coupling_eV": 0.71, "spin_orbit_coupling_included": true, "bare_ionisation_energy_eV": 5.52, "bare_electron_affinity_eV": 4.1}, "film": {"formula": "Cu3Ge", "space_group": "Pmmn", "lattice_lengths_A": [4.158, 5.218, 4.519], "face": "(001)", "cells_in_the_ending": 1, "outer_planes_before_relaxing": "CuGe, Cu₂ at 0.8 Å, Cu₂ at 2.3 Å, CuGe at 3.0 Å", "on_the_relaxed_bare_face": "each element's outermost atom lies at a depth of 0.0 Å for Ge and 0.1 Å for Cu", "note": "The lattice lengths are the unstrained crystal's, and the bare levels the strained film's.", "bare_work_function_eV": 4.69}, "fit": "4 cells of Cu₃Ge(001) on 2 of Cu₂SiSe₃(010), with [110] along [100], in 84.1 Å² and 192 atoms; the film is strained by +0.9% and −4.0% in the plane and +2.0% along its normal", "values": {"electron_barrier_eV": 0.73, "hole_barrier_eV": 0.68, "work_of_separation_J_per_m2": 0.93, "shortest_distance_across_A": 2.34, "interface_dipole_eV": -0.15}, "standard_errors": {"work_of_separation_J_per_m2": 0.03, "electron_barrier_eV": 0.01, "hole_barrier_eV": 0.01, "interface_dipole_eV": 0.09, "shortest_distance_across_A": 0.02}, "definitions": {"electron_barrier_eV": "The substrate's conduction edge less the Fermi level.", "hole_barrier_eV": "The Fermi level less the substrate's valence edge.", "work_of_separation_J_per_m2": "The energy to part the interface into two relaxed slabs, with the film still strained.", "shortest_distance_across_A": "The shortest distance between an atom of the substrate and one of the film.", "interface_dipole_eV": "How far joining raises the film's levels against the substrate's, from where a common vacuum level puts them.", "standard_errors": "Rough allowances for tied endings, a field in a slab, charge in r²SCAN's bands or a semimetal's gap on the k-mesh. They aren't statistical, and leave out the method's own error."}, "search": ["the learned potential PET-MAD, with D3's dispersion, relaxed 32 placings of 2 pairs of endings, and has a work of separation of 1.08 J/m² for this one", "Cu₂SiSe₃ ends, before relaxing and in one cell of its face, in CuSiSe₂, Cu₂Se₂ at 2.0 Å", "Cu₃Ge ends, before relaxing and in one cell of its face, in CuGe, Cu₂ at 0.8 Å, Cu₂ at 2.3 Å, CuGe at 3.0 Å"], "other_endings": ["in the same DFT with Cu₃Ge ending in Cu₂, CuGe at 0.8 Å, CuGe at 2.3 Å, which ranks 0.08 J/m² behind: electron barrier 0.76 eV, hole barrier 0.65 eV, dipole −0.32 eV and work of separation 0.98 J/m², with a bare work function of 4.54 eV for Cu₃Ge and Cu–Si nearest across (its joined cell's furthest atom, of Cu, moved 0.47 Å)", "another pair of endings ties with the first, in this ranking or in the potential's alone, so its values could have come first"], "bonding": "shortest distance across 2.34 Å (Ge–Si, the film's atom first); contacts within 1.17 times their covalent radii and 0.7 Å of both atoms' shortest: Ge–Si 1.2 per nm² at 2.34 Å, Ge–Cu 2.4 per nm² at 2.44–2.49 Å, Cu–Se 4.8 per nm² at 2.51–2.83 Å, Ge–Se 2.4 per nm² at 2.51–2.74 Å, Cu–Cu 3.6 per nm² at 2.52–2.60 Å, Cu–Si 4.8 per nm² at 2.61–2.69 Å", "structure": {"cell_A": [[6.653, 0.0, 0.0], [-2.437, 12.633, 0.0], [0.0, 0.0, 50.4]], "symbols": "Se Se Si Cu Se Cu Cu Se Cu Si Se Se Se Se Si Cu Se Cu Cu Se Cu Si Se Se Se Se Si Cu Se Cu Cu Se Cu Si Se Se Se Se Si Cu Se Cu Cu Se Cu Si Se Se Se Se Si Cu Se Cu Cu Se Cu Si Se Se Se Se Si Cu Se Cu Cu Se Cu Si Se Se Se Se Si Cu Se Cu Cu Se Cu Si Se Se Se Se Si Cu Se Cu Cu Se Cu Si Se Se Cu Ge Cu Cu Cu Cu Ge Cu Cu Ge Cu Cu Cu Cu Ge Cu Cu Ge Cu Cu Cu Cu Ge Cu Cu Ge Cu Cu Cu Cu Ge Cu Cu Ge Cu Cu Cu Cu Ge Cu Cu Ge Cu Cu Cu Cu Ge Cu Cu Ge Cu Cu Cu Cu Ge Cu Cu Ge Cu Cu Cu Cu Ge Cu Cu Ge Cu Cu Cu Cu Ge Cu Cu Ge Cu Cu Cu Cu Ge Cu Cu Ge Cu Cu Cu Cu Ge Cu Cu Ge Cu Cu Cu Cu Ge Cu", "substrate_atoms": 96, "positions_from_the_learned_potential_A": [[4.48, 5.41, 7.32], [0.07, 2.44, 7.48], [4.84, 3.4, 8.18], [2.67, 6.58, 8.33], [3.4, 2.3, 9.47], [5.36, 6.15, 9.42], [1.1, 3.07, 9.57], [1.07, 5.5, 9.69], [4.36, 3.16, 11.48], [2.21, 6.16, 11.51], [4.39, 5.55, 11.54], [0.01, 2.24, 11.59], [1.05, 5.4, 13.43], [3.35, 2.39, 13.5], [1.18, 3.01, 13.5], [-1.22, 6.31, 13.53], [0.04, 2.36, 15.34], [2.16, 6.3, 15.38], [4.44, 3.14, 15.49], [4.42, 5.52, 15.53], [1.05, 3.16, 17.34], [-1.09, 6.16, 17.37], [1.08, 5.54, 17.37], [3.33, 2.25, 17.44], [4.38, 5.4, 19.28], [0.02, 2.39, 19.35], [4.51, 3.01, 19.35], [2.11, 6.31, 19.37], [3.37, 2.36, 21.18], [-1.16, 6.3, 21.22], [1.11, 3.14, 21.34], [1.09, 5.52, 21.37], [4.38, 3.16, 23.18], [2.23, 6.16, 23.21], [4.4, 5.54, 23.21], [0.0, 2.25, 23.28], [1.02, 5.4, 25.09], [3.3, 2.34, 25.12], [1.15, 3.0, 25.21], [5.35, 6.28, 25.28], [0.01, 2.34, 27.05], [2.2, 6.33, 26.97], [4.43, 3.16, 27.0], [4.36, 5.47, 27.27], [0.93, 3.04, 29.27], [5.32, 6.05, 29.34], [0.91, 5.43, 28.74], [3.27, 2.44, 28.97], [-0.07, 11.73, 7.32], [2.18, 8.76, 7.48], [0.3, 9.71, 8.18], [0.56, 0.26, 8.33], [-1.15, 8.61, 9.47], [0.82, 12.47, 9.42], [3.21, 9.39, 9.57], [3.18, 11.82, 9.69], [-0.18, 9.48, 11.48], [-2.33, 12.47, 11.51], [-0.16, 11.87, 11.54], [2.12, 8.56, 11.59], [3.16, 11.72, 13.43], [-1.2, 8.7, 13.5], [3.29, 9.32, 13.5], [0.89, 12.63, 13.53], [2.15, 8.67, 15.34], [-2.38, 12.62, 15.38], [-0.11, 9.46, 15.49], [-0.13, 11.83, 15.53], [3.16, 9.47, 17.34], [1.01, 12.48, 17.37], [3.18, 11.86, 17.37], [-1.22, 8.56, 17.44], [-0.16, 11.72, 19.28], [2.13, 8.7, 19.35], [-0.04, 9.32, 19.35], [-2.44, 12.63, 19.37], [-1.18, 8.67, 21.18], [0.94, 12.62, 21.22], [3.22, 9.46, 21.34], [3.2, 11.83, 21.37], [-0.16, 9.47, 23.18], [-2.31, 12.48, 23.21], [-0.14, 11.86, 23.21], [2.11, 8.56, 23.28], [3.16, 11.72, 25.12], [-1.19, 8.66, 25.14], [3.32, 9.33, 25.19], [0.86, 12.59, 25.22], [2.24, 8.71, 27.09], [-2.25, 12.61, 26.96], [0.01, 9.46, 27.02], [-0.06, 11.8, 27.24], [3.44, 9.51, 29.02], [3.51, 0.13, 28.97], [3.27, 12.05, 29.04], [-1.04, 8.39, 28.87], [0.43, 4.41, 42.99], [5.11, 5.99, 43.08], [4.73, 3.63, 42.33], [0.06, 2.03, 42.32], [-0.57, 5.2, 40.81], [1.42, 3.61, 40.8], [5.72, 2.83, 40.08], [3.75, 4.41, 40.05], [0.43, 4.41, 38.58], [5.11, 5.99, 38.51], [4.74, 3.63, 37.79], [0.06, 2.04, 37.78], [-0.56, 5.19, 36.3], [1.41, 3.63, 36.3], [5.73, 2.84, 35.55], [3.76, 4.4, 35.51], [0.44, 4.43, 34.01], [5.11, 5.98, 34.01], [4.77, 3.63, 33.17], [0.06, 2.05, 33.29], [-0.51, 5.23, 31.71], [1.47, 3.67, 31.77], [5.84, 2.82, 31.01], [3.92, 4.43, 30.8], [-0.79, 10.72, 42.99], [3.9, 12.31, 43.08], [3.51, 9.95, 42.33], [-1.16, 8.34, 42.32], [-1.79, 11.52, 40.81], [0.2, 9.93, 40.8], [4.5, 9.15, 40.08], [2.54, 10.72, 40.05], [-0.79, 10.73, 38.58], [3.9, 12.31, 38.51], [3.52, 9.94, 37.79], [-1.16, 8.35, 37.78], [-1.77, 11.51, 36.3], [0.19, 9.94, 36.3], [4.5, 9.14, 35.57], [2.52, 10.74, 35.55], [-0.78, 10.73, 34.1], [3.89, 12.32, 34.04], [3.5, 9.96, 33.36], [-1.18, 8.32, 33.28], [-1.78, 11.5, 31.87], [0.2, 9.92, 31.85], [4.49, 9.2, 31.2], [2.5, 10.72, 31.02], [3.15, 7.57, 42.99], [1.18, 9.15, 43.08], [0.8, 6.79, 42.33], [2.78, 5.18, 42.32], [2.15, 8.36, 40.81], [4.14, 6.77, 40.8], [1.79, 5.99, 40.08], [-0.18, 7.57, 40.05], [3.15, 7.57, 38.58], [1.18, 9.15, 38.51], [0.8, 6.79, 37.79], [2.77, 5.19, 37.78], [2.16, 8.35, 36.3], [4.13, 6.78, 36.3], [1.8, 5.99, 35.53], [-0.17, 7.56, 35.51], [3.15, 7.55, 34.0], [1.19, 9.13, 34.02], [0.82, 6.78, 33.21], [2.83, 5.19, 33.21], [2.21, 8.34, 31.67], [4.16, 6.75, 31.55], [1.85, 6.01, 30.98], [-0.13, 7.64, 31.04], [4.37, 1.25, 42.99], [2.4, 2.83, 43.08], [2.02, 0.47, 42.33], [1.56, 11.5, 42.32], [3.37, 2.04, 40.81], [5.36, 0.45, 40.8], [0.57, 12.3, 40.08], [1.04, 1.25, 40.05], [4.36, 1.25, 38.58], [2.4, 2.83, 38.51], [2.02, 0.47, 37.79], [1.55, 11.51, 37.78], [3.38, 2.04, 36.3], [5.35, 0.47, 36.3], [0.57, 12.32, 35.55], [1.04, 1.26, 35.52], [4.37, 1.29, 34.02], [2.42, 2.86, 33.99], [2.05, 0.52, 33.27], [1.57, 11.53, 33.27], [3.44, 2.06, 31.65], [5.34, 0.48, 31.77], [0.44, 12.19, 31.14], [1.03, 1.23, 31.04]], "relaxed_positions_A": [[4.48, 5.41, 7.32], [0.07, 2.44, 7.48], [4.84, 3.4, 8.18], [2.67, 6.58, 8.33], [3.4, 2.3, 9.47], [5.36, 6.15, 9.42], [1.1, 3.07, 9.57], [1.07, 5.5, 9.69], [4.36, 3.16, 11.48], [2.21, 6.16, 11.51], [4.39, 5.55, 11.54], [0.01, 2.24, 11.59], [1.05, 5.4, 13.43], [3.35, 2.39, 13.5], [1.18, 3.01, 13.5], [-1.22, 6.31, 13.53], [0.04, 2.36, 15.34], [2.16, 6.3, 15.38], [4.44, 3.14, 15.49], [4.42, 5.52, 15.53], [1.05, 3.16, 17.34], [-1.09, 6.16, 17.37], [1.08, 5.54, 17.37], [3.33, 2.25, 17.44], [4.38, 5.4, 19.28], [0.02, 2.39, 19.35], [4.51, 3.01, 19.35], [2.11, 6.31, 19.37], [3.37, 2.36, 21.18], [-1.16, 6.3, 21.22], [1.11, 3.14, 21.34], [1.09, 5.52, 21.37], [4.38, 3.16, 23.18], [2.23, 6.16, 23.21], [4.4, 5.54, 23.21], [0.0, 2.25, 23.28], [1.03, 5.4, 25.09], [3.31, 2.34, 25.11], [1.16, 2.99, 25.22], [5.38, 6.27, 25.28], [0.01, 2.35, 27.06], [2.2, 6.32, 26.97], [4.43, 3.18, 26.98], [4.38, 5.49, 27.28], [0.94, 3.02, 29.33], [5.35, 6.09, 29.34], [0.92, 5.42, 28.74], [3.28, 2.46, 28.94], [-0.07, 11.73, 7.32], [2.18, 8.76, 7.48], [0.3, 9.71, 8.18], [0.56, 0.26, 8.33], [-1.15, 8.61, 9.47], [0.82, 12.47, 9.42], [3.21, 9.39, 9.57], [3.18, 11.82, 9.69], [-0.18, 9.48, 11.48], [-2.33, 12.47, 11.51], [-0.16, 11.87, 11.54], [2.12, 8.56, 11.59], [3.16, 11.72, 13.43], [-1.2, 8.7, 13.5], [3.29, 9.32, 13.5], [0.89, 12.63, 13.53], [2.15, 8.67, 15.34], [-2.38, 12.62, 15.38], [-0.11, 9.46, 15.49], [-0.13, 11.83, 15.53], [3.16, 9.47, 17.34], [1.01, 12.48, 17.37], [3.18, 11.86, 17.37], [-1.22, 8.56, 17.44], [-0.16, 11.72, 19.28], [2.13, 8.7, 19.35], [-0.04, 9.32, 19.35], [-2.44, 12.63, 19.37], [-1.18, 8.67, 21.18], [0.94, 12.62, 21.22], [3.22, 9.46, 21.34], [3.2, 11.83, 21.37], [-0.16, 9.47, 23.18], [-2.31, 12.48, 23.21], [-0.14, 11.86, 23.21], [2.11, 8.56, 23.28], [3.18, 11.72, 25.11], [-1.17, 8.66, 25.14], [3.33, 9.32, 25.18], [0.91, 12.59, 25.2], [2.25, 8.7, 27.08], [-2.28, 12.62, 26.98], [0.03, 9.48, 27.0], [-0.07, 11.82, 27.2], [3.48, 9.51, 29.01], [3.49, 0.13, 28.94], [3.25, 12.01, 29.02], [-0.99, 8.42, 28.87], [0.42, 4.4, 43.09], [5.11, 5.98, 43.19], [4.73, 3.62, 42.43], [0.06, 2.02, 42.43], [-0.58, 5.2, 40.91], [1.42, 3.61, 40.91], [5.72, 2.82, 40.18], [3.75, 4.4, 40.16], [0.42, 4.4, 38.68], [5.11, 5.98, 38.62], [4.73, 3.62, 37.9], [0.05, 2.03, 37.89], [-0.56, 5.19, 36.41], [1.4, 3.62, 36.41], [5.72, 2.84, 35.65], [3.76, 4.4, 35.6], [0.43, 4.42, 34.06], [5.1, 5.97, 34.05], [4.76, 3.63, 33.2], [0.05, 2.04, 33.37], [-0.54, 5.21, 31.72], [1.45, 3.67, 31.8], [5.81, 2.79, 31.05], [3.88, 4.43, 30.86], [-0.79, 10.72, 43.09], [3.89, 12.3, 43.19], [3.51, 9.94, 42.43], [-1.16, 8.33, 42.43], [-1.79, 11.51, 40.91], [0.2, 9.92, 40.91], [4.5, 9.14, 40.18], [2.53, 10.72, 40.16], [-0.8, 10.72, 38.68], [3.89, 12.3, 38.62], [3.51, 9.94, 37.9], [-1.17, 8.34, 37.89], [-1.78, 11.5, 36.41], [0.19, 9.93, 36.41], [4.5, 9.13, 35.65], [2.52, 10.73, 35.65], [-0.77, 10.72, 34.18], [3.89, 12.31, 34.1], [3.49, 9.95, 33.41], [-1.19, 8.32, 33.31], [-1.77, 11.51, 31.95], [0.2, 9.94, 31.9], [4.49, 9.22, 31.22], [2.53, 10.73, 31.07], [3.14, 7.56, 43.09], [1.17, 9.14, 43.19], [0.79, 6.78, 42.43], [2.77, 5.18, 42.43], [2.14, 8.35, 40.91], [4.13, 6.76, 40.91], [1.78, 5.98, 40.18], [-0.19, 7.56, 40.16], [3.14, 7.56, 38.68], [1.17, 9.14, 38.62], [0.8, 6.78, 37.9], [2.77, 5.19, 37.89], [2.16, 8.34, 36.41], [4.12, 6.78, 36.41], [1.79, 5.98, 35.6], [-0.19, 7.55, 35.61], [3.14, 7.54, 34.07], [1.18, 9.12, 34.06], [0.8, 6.76, 33.25], [2.83, 5.19, 33.23], [2.22, 8.34, 31.75], [4.16, 6.76, 31.61], [1.84, 6.03, 31.0], [-0.13, 7.64, 31.09], [4.36, 1.24, 43.09], [2.39, 2.82, 43.19], [2.01, 0.47, 42.43], [1.56, 11.49, 42.43], [3.36, 2.04, 40.91], [5.35, 0.45, 40.91], [0.56, 12.3, 40.18], [1.03, 1.24, 40.16], [4.36, 1.24, 38.68], [2.39, 2.82, 38.62], [2.01, 0.46, 37.9], [1.55, 11.5, 37.89], [3.38, 2.03, 36.41], [5.34, 0.46, 36.41], [0.57, 12.3, 35.63], [1.04, 1.25, 35.62], [4.36, 1.29, 34.13], [2.41, 2.86, 34.04], [2.05, 0.51, 33.31], [1.56, 11.53, 33.3], [3.41, 2.06, 31.74], [5.31, 0.49, 31.86], [0.43, 12.21, 31.13], [1.01, 1.24, 31.12]], "largest_force_eV_per_A": 0.021}, "run_times": ["structure search with the learned potential PET-MAD and D3 (192 atoms): 338 s on 16 vCPUs (Intel Xeon).", "r²SCAN+rVV10 potentials and edges of a bulk crystal in our DFT code (12 atoms): 14 s on 16 vCPUs (AMD EPYC).", "HSE06 band edges of a bulk crystal in our DFT code (12 atoms): 31 s on 16 vCPUs (AMD EPYC).", "r²SCAN+rVV10 relaxation of a slab in our DFT code, 5 runs (96 to 192 atoms): 183 to 1,918 s each on 16 vCPUs (AMD EPYC).", "r²SCAN+rVV10 single point of a slab in our DFT code, 2 runs (192 atoms): 530 to 672 s each on 60 vCPUs (Intel Xeon).", "r²SCAN+rVV10 single point of a slab in our DFT code, 3 runs (96 atoms): 228 to 307 s each on 16 vCPUs (AMD EPYC, Intel Xeon)."]}